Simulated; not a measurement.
{"formula": "LaMgZn4", "space_group": "P6/mmm", "property": "Bader charges", "method": {"name": "r²SCAN, with Bader's analysis of the density", "program": "our DFT code", "known_error": "In our tests on over 100 crystals, our DFT code's and VASP's mean charges of an element differed by 0.01 e in the median, and by about 0.3 e at most, in perchlorates, where our DFT code's match a calculation with all the electrons."}, "notes": ["A Bader charge is not an oxidation state: in a salt it's usually smaller, and in an alloy it also counts how the atoms share the space.", "Our own script averages the atoms' charges, and gives any maximum of the density on a bond between two like atoms of a non-metal or metalloid to those atoms.", "Electrons between the atoms, as in an electride, count as an atom's unless the density has a maximum there."], "values": {"mean_charges_e": {"La": 1.45, "Mg": 1.54, "Zn": -0.75}, "mean_basin_volumes_Å3": {"La": 24.6, "Mg": 6.4, "Zn": 22.0}}, "structure": {"cell": {"a": 4.344, "c": 7.278}, "sites": [["La", "1a", 0, 0, 0], ["Mg", "1b", 0, 0, 0.5], ["Zn", "4h", "1/3", "2/3", 0.2992]], "relaxed_in": "r²SCAN", "starting_structure": "a guess, made by putting other elements into another crystal's structure, and relaxing or resizing it with learned potentials"}, "ground_state": {"method": "r²SCAN", "program": "our DFT code", "energy_above_hull_meV_per_atom": 0, "magnetic_order": "none"}, "run_times": {"this_property": ["Our DFT code, r²SCAN single point with Bader charges (6 atoms, 1,008 k-points): 17 s on 4 vCPUs (AMD EPYC)."]}}